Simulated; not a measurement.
{"formula": "ZrMn3Ni12", "space_group": "P4/mmm", "property": "plasma frequency and Fermi velocity", "method": {"name": "r²SCAN", "program": "The DFT code and BoltzTraP2 26.3.1", "known_error": "In our tests on 28 metals, its plasma frequencies missed the measured ones by 13% in the median and were mostly too high, most of all in the magnets Fe and FeSn, at 1.7 and 2.6 times the measured."}, "notes": ["BoltzTraP2 interpolated the bands from 300 irreducible k-points. The sums over the Fermi surface are at 300 K, without spin–orbit coupling. The plasma frequency is Drude's, unscreened. All electrons are taken to have one mean free path λ, which isn't calculated. Correlations that make electrons heavier are left out.", "These are the figures of the magnetic order that is given, and can change much with that order.", "The remaining notes are on the crystal's structure and ground state.", "r²SCAN can give a metal moments that are too large, or that the real one lacks, and can choose the wrong order."], "caution": "The crystal's structure or ground state is in some doubt; see the notes after the results.", "structure": {"cell": {"a": 3.605, "c": 14.28}, "sites": [["Zr", "1a", 0, 0, 0], ["Mn", "1b", 0, 0, 0.5], ["Mn", "2g", 0, 0, 0.2573], ["Ni", "1c", 0.5, 0.5, 0], ["Ni", "1d", 0.5, 0.5, 0.5], ["Ni", "2h", 0.5, 0.5, 0.255], ["Ni", "4i", 0, 0.5, 0.1342], ["Ni", "4i", 0, 0.5, 0.3781]], "relaxed_in": "r²SCAN", "starting_structure": "a guess, made by putting other elements into a known structure and scaling its cell"}, "values": {"plasma_frequency_eV": 3.39, "rms_fermi_velocity_1e5_m_per_s": 3.5, "resistivity_times_mean_free_path_1e-16_ohm_m2": 18.2, "lowest_plasma_frequency_eV": 2.55, "highest_plasma_frequency_eV": 3.74, "resistivity_times_mean_free_path_along_best_axis_1e-16_ohm_m2": 14.9, "resistivity_times_mean_free_path_along_worst_axis_1e-16_ohm_m2": 32.8, "spin_polarisation_of_current_percent": 26}, "ground_state": {"method": "r²SCAN", "program": "dft", "energy_above_hull_meV_per_atom": 28, "magnetic_order": "ferromagnetic", "kind_of_order_is_decided_in_this_method": false}, "notes_on_the_results": {"notes": ["The plasma frequency is 3.74 eV in the ab plane and 2.55 along c, with a root mean square of 3.39.", "The resistivity times λ is 14.9 × 10⁻¹⁶ Ω m² in the ab plane and 32.8 along c, with a harmonic mean of 18.2.", "The mean plasma frequency is 2.69 eV for the majority spin and 2.06 eV for the minority spin, which add in squares. In these sums the two spins have 0.17 and 0.25 states per eV and atom, with root-mean-square velocities of 4.40 and 2.74 × 10⁵ m/s. With one relaxation time, the current's spin polarisation is 26%, in favour of the majority spin.", "The remaining notes are on the crystal's structure and ground state.", "The magnetic order is undecided, since the lowest states are too close to rank with confidence."]}, "run_times": {"this_property": ["r²SCAN single point with band energies, 8 runs (16 atoms, 1,296 k-points, spin-polarised): from 28 s (bands at 56 k-points) to 3.1 min (bands at 160 k-points) on 16 vCPUs, summing to 8.8 min.", "BoltzTraP2, band interpolation and Boltzmann transport, 3 runs (16 atoms, 26 bands): from 7 s (56 irreducible k-points) to 10 s (300 irreducible k-points) on 4 vCPUs (Intel Xeon), summing to 25 s.", "Together these used 2.4 vCPU-hours."]}}